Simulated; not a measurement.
{"reaction": "RhCl(PF3) + H2O → RhH(OH)Cl(PF3)", "what": "Oxidative addition in the gas: the metal inserts into the O–H bond of H2O.", "about": "One reaction of two uncharged molecules in the gas. The first is a precursor for atomic layer or chemical vapour deposition, a fragment of one or the product of its earlier exchanges, and the other a co-reactant, etchant, by-product or radical that it may meet. Such reactions run where doses overlap, and are only analogues of those on a surface. The reaction was listed by rule, so the same pair may react faster in another way, and its molecules may never have been made. Each is taken as a monomer, though some, such as BH3 and many of Al's, dimerise. Formulas show which atoms are joined, and no multiple bonds.", "method": {"program": "PySCF 2.15.1, in Gaussian basis sets with density fitting. Elements beyond Kr have scalar-relativistic core potentials, and lighter ones no relativity.", "search": "The learned potential OrbMol-v2 searched each molecule's shapes, conformers and spins. It sought the path from random guesses with the bonds half made, and by drawing the free molecules together, and followed each saddle down on both sides. Isomers of one complex are taken to interconvert freely.", "structures": "The lowest few forms of each molecule and the lowest path's saddles were relaxed in ωB97X-D3(BJ), in def2-TZVP with def2-SVP on C and H. So were that path's intermediates, and the reactants' complex and the deepest one where the potential binds them by over 34 kJ/mol, in one whole spin. That functional also gave the harmonic vibrations (by finite differences), the dipoles, the Mayer bond orders and the Hirshfeld charges, whose free atoms are spherical, spin-restricted Hartree–Fock ones.", "energies": "Single points on those structures in def2-TZVPD, with no counterpoise correction. ωB97M-V is the main method, and each molecule has the spin that is lowest in it. Open shells are unrestricted, and so is a singlet saddle, pair's complex or molecule with a partly filled d shell, where ωB97X-D3(BJ) finds that lower. Those states were tested for stability only in that functional, from which the others start. The d⁰ molecules of Cr, Ru and Os were tested too, unless a doubt says otherwise, but are taken as open shells only where all four functionals prefer that by 8 kJ/mol or more, since exact exchange favours it. Other singlet molecules are restricted and untested. r²SCAN has no exact exchange, and usually puts barriers too low. Spin–orbit coupling is left out, but for the levels of free O, OH and halogen atoms, which are from separate first-order PBE0 runs in our DFT code.", "CCSD(T)": "On restricted Hartree–Fock orbitals with a frozen core, in def2-TZVPP, plus MP2's change on going to def2-QZVPP. It isn't extrapolated to a complete basis. Transition metals' outer s and p shells, and the d shells of Ga to Br and In to I, are correlated in these valence bases with no counterpoise correction, which overbinds their saddles and complexes (by up to 26 kJ/mol, or 39%, in a few tests in MP2).", "thermal_terms": "Ideal gases at 1 bar, of rigid rotors with unscaled harmonic vibrations, each in one conformer. The entropy of modes under about 100 cm⁻¹ is damped by Grimme's formula. All the methods share these terms.", "rates": "Transition-state theory from the free reactants over each saddle, with Eckart's tunnelling. That is in series with their meeting, as hard spheres 5 Å across, and with the products' parting, by detailed balance with such a meeting (or for a single product, with its falling apart at kT/h). They're forward rates, in the limit of high pressure, with any complex in a steady state. An error of 10 kJ/mol changes one eightfold at 300 °C. The shared entropies' error can be tenfold too, and isn't in the spread."}, "known_errors": ["Against measurements on small molecules, ωB97M-V missed three of our five marks. Its reaction enthalpies are off by 7 kJ/mol on average (8%) in 27 cases with no transition metal, which passed, and by 20 (24%) in 14 with one, which missed. Its 16 rates of abstraction are off threefold on average, which passed. Its 12 other rates are off twentyfold, and their changes between like cases by 106%, which missed. The worst are its only two of transition metals: Ti(NMe2)4 with NH3 is ten million times too slow, for no known reason, and Fe(CO)4 with H2, which changes spin, 20,000 times too fast. Its 20 activation energies are off by 7 kJ/mol (42%), which missed. In that order CCSD(T), which lacks that Ti case, is off by 6%, 16%, elevenfold, eightfold and 21%. Four more cases have no calculated rate. Nearly all the rates are of silanes and germanes, and none is of Mo, W, Ru, Rh or Ir, nor of an exchange between centres, a silylation, an addition to an oxo or a transfer of O.", "In 47 random cases with a rate, most of them small, a separate search from other random starts gave one over ten times higher in 1 (2%), by 300,000 times, and over ten times lower in 2.", "DFT refines only the potential's lowest saddle for a stage, unless that fails. "], "molecules": {"RhCl(PF3)": {"spin": "triplet", "other_spins_over_it_kJ_mol": {"singlet, as one determinant that mixes spins (⟨S²⟩ is 0.83 in ωB97M-V), so the pure spin's gap can be twice this": {"ωB97M-V": 23.7, "PW6B95-D3(BJ)": 21.1, "PBE0-D3(BJ)": 24.2, "r²SCAN-D4": 28.0}}, "charges_e": ["Rh +0.35"], "dipole_D": 4.16, "symmetry_number": 3}, "H2O": {"spin": "singlet", "reacting_bonds": ["O–H 0.96 Å, order 1.00"], "dipole_D": 2.05, "symmetry_number": 2}, "RhH(OH)Cl(PF3)": {"spin": "singlet", "reacting_bonds": ["Rh–O 1.91 Å, order 0.91", "Rh–H 1.50 Å, order 0.91"], "charges_e": ["Rh +0.39"], "dipole_D": 2.79, "symmetry_number": 1}}, "the_parted_bond_in_the_product": "O–H 2.51 Å, order 0.02", "reaction_enthalpy_at_298_K_kJ_mol": {"ωB97M-V": -16.9, "PW6B95-D3(BJ)": -20.9, "PBE0-D3(BJ)": -24.3, "r²SCAN-D4": -72.0, "CCSD(T)": -43.9, "range": "55.1 kJ/mol, 155% of their mean size", "signs": "agree"}, "of_which_zero_point_kJ_mol": 3.4, "reaction_entropy_at_298_K_J_mol_K": -152.1, "ωB97M-V_reaction_free_energy_at_1_bar_kJ_mol": {"100 °C": 39.8, "200 °C": 54.9, "300 °C": 69.8, "400 °C": 84.4}, "paths": [{"whole_spin": "singlet", "tries": 192, "path": "The lowest found. A lower one may exist.", "stages": [{"saddle_between": "the reactants' complex and the product, by descents in DFT", "imaginary_mode_cm-1": "1038i", "enthalpy_over_the_free_reactants_at_298_K_kJ_mol": {"ωB97M-V": 34.2, "PW6B95-D3(BJ)": 26.9, "PBE0-D3(BJ)": 22.7, "r²SCAN-D4": -21.3, "CCSD(T)": -0.3, "range": "55.5 kJ/mol, 263% of their mean size", "signs": "differ"}, "of_which_zero_point_kJ_mol": -0.6, "entropy_at_298_K_J_mol_K": -154.8, "parting": ["O–H 1.51 Å, order 0.28"], "forming": ["Rh–O 2.00 Å, order 0.66", "Rh–H 1.54 Å, order 0.70"], "charge_on_the_first_reactants_atoms_e": 0.14, "structure_Å": "Rh 0.00 0.00 0.00; Cl -1.39 1.76 -0.31; F -2.40 -1.16 -1.60; P -0.89 -0.83 -1.66; F -0.83 -0.07 -3.00; F -0.35 -2.21 -2.13; O 1.36 -1.35 0.59; H 1.29 -2.22 0.19; H 1.35 -0.43 -0.60"}]}, {"whole_spin": "triplet", "tries": 192, "path": "The lowest found. A lower one may exist.", "stages": [{"saddle_between": "the reactants' complex and the product, by descents in DFT", "imaginary_mode_cm-1": "980i", "enthalpy_over_the_free_reactants_at_298_K_kJ_mol": {"ωB97M-V": 142.6, "PW6B95-D3(BJ)": 135.6, "PBE0-D3(BJ)": 129.6, "r²SCAN-D4": 87.2, "CCSD(T)": 127.4, "range": "55.4 kJ/mol, 45% of their mean size", "signs": "agree"}, "of_which_zero_point_kJ_mol": -6.5, "entropy_at_298_K_J_mol_K": -120.9, "parting": ["O–H 1.61 Å, order 0.21"], "forming": ["Rh–O 2.02 Å, order 0.73", "Rh–H 1.53 Å, order 0.74"], "charge_on_the_first_reactants_atoms_e": 0.13, "spin_on_them": 1.82, "structure_Å": "Rh 0.00 0.00 0.00; Cl 0.55 0.37 2.17; F 2.94 1.27 -0.92; P 1.40 1.42 -1.06; F 1.31 1.61 -2.61; F 1.24 2.90 -0.62; O -1.64 -0.17 -1.17; H -1.07 1.06 -0.29; H -2.35 -0.61 -0.68"}], "lowest_complexes_found": [{"what": "the reactants' complex", "enthalpy_over_the_free_reactants_at_298_K_kJ_mol": {"ωB97M-V": -60.1, "PW6B95-D3(BJ)": -56.4, "PBE0-D3(BJ)": -56.6, "r²SCAN-D4": -64.9, "range": "8.5 kJ/mol, 14% of their mean size", "signs": "agree"}, "entropy_at_298_K_J_mol_K": -119.7, "parting": ["O–H 0.98 Å, order 0.94"], "forming": ["Rh–O 2.45 Å, order 0.22", "Rh–H 2.61 Å, order 0.00"], "charge_on_the_first_reactants_atoms_e": -0.09, "spin_on_them": 1.93}]}], "rates": {"whole_spin": "singlet", "°C": [100, 200, 300, 400], "log10_rate_constant_cm3_per_molecule_and_s": {"ωB97M-V": [-19.0, -17.9, -17.1, -16.5], "PW6B95-D3(BJ)": [-17.9, -17.1, -16.4, -15.9], "PBE0-D3(BJ)": [-17.3, -16.6, -16.0, -15.6], "r²SCAN-D4": [-11.5, -11.9, -12.2, -12.3], "CCSD(T)": [-14.2, -14.1, -14.0, -13.9], "range": [7.5, 6.0, 4.9, 4.2]}, "ωB97M-V_log10_chance_per_collision": [-9.7, -8.6, -7.9, -7.4], "ωB97M-V_limited_at_300_°C_by": "a saddle", "ωB97M-V_tunnelling_factor_at_the_highest_saddle": [2.1, 1.6, 1.4, 1.3]}, "doubts": ["A single product has to lose its energy in collisions, so at a reactor's low pressure the rate can be far lower, or the product may fall apart in another way.", "Some of these results are doubtful; see the notes after them."], "notes_on_the_results": {"doubts": ["In ωB97X-D3(BJ) RhH(OH)Cl(PF3) has a singlet form at least 17 kJ/mol lower, in which a new P–O bond has formed, so it may not last.", "The rate is the singlet path's, which the reactants in their lowest spins can reach only by a change of spin. That crossing wasn't calculated, and can make it far slower.", "The triplet path, which the reactants enter with no crossing, gives a log10 rate constant of -25.4 at 300 °C in ωB97M-V, which is what would remain if they never crossed on the way in."]}, "run_times": ["search over shapes, conformers and spins, with the learned potential OrbMol-v2, 3 runs (3 to 9 atoms): 13 to 29 s each on 4 vCPUs (Intel Xeon).", "ωB97X-D3(BJ) relaxations and vibrations, and single points in four functionals, in PySCF (6 atoms): 1,642 s on 16 vCPUs (AMD EPYC).", "ωB97X-D3(BJ) relaxations and vibrations, and single points in four functionals, in PySCF (3 atoms): 18 s on 4 vCPUs (AMD EPYC).", "ωB97X-D3(BJ) relaxations and vibrations, and single points in four functionals, in PySCF (9 atoms): 758 s on 8 vCPUs (AMD EPYC).", "search for a reaction's path, with the learned potential OrbMol-v2, 4 runs (9 atoms): 130 to 246 s each on 16 vCPUs (AMD EPYC, Intel Xeon).", "ωB97X-D3(BJ) saddle search and vibrations, and single points in four functionals, in PySCF, 2 runs (9 atoms): 1,463 to 3,514 s each on 8 vCPUs (AMD EPYC).", "CCSD(T) in a triple-zeta basis, and MP2 in that and a quadruple-zeta one, in PySCF, 3 runs (6 to 9 atoms): 1,690 to 2,657 s each on 16 vCPUs (AMD EPYC).", "ωB97X-D3(BJ) relaxation of a complex, its vibrations, and single points in four functionals, in PySCF (9 atoms): 1,427 s on 8 vCPUs (AMD EPYC).", "CCSD(T) in a triple-zeta basis, and MP2 in that and a quadruple-zeta one, in PySCF (9 atoms): 5,386 s on 32 vCPUs (AMD EPYC).", "CCSD(T) in a triple-zeta basis, and MP2 in that and a quadruple-zeta one, in PySCF (3 atoms): 5 s on 4 vCPUs (AMD EPYC)."]}